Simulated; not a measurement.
{"formula": "Y4SiSb2", "space_group": "I-42d", "property": "Bader charges", "method": {"name": "r²SCAN+rVV10, with Bader's analysis of the density", "program": "our DFT code", "known_error": "In our tests on over 100 crystals, our DFT code's and VASP's mean charges of an element differed by 0.01 e in the median, and by about 0.3 e at most, in perchlorates, where our DFT code's match a calculation with all the electrons."}, "notes": ["A Bader charge is not an oxidation state: in a salt it's usually smaller, and in an alloy it also counts how the atoms share the space.", "Our own script averages the atoms' charges, and gives any maximum of the density on a bond between two like atoms of a non-metal or metalloid to those atoms.", "Electrons between the atoms, as in an electride, count as an atom's unless the density has a maximum there.", "The values leave out spin–orbit coupling."], "caution": "The crystal's structure or ground state is in some doubt; see the notes after the results.", "values": {"mean_charges_e": {"Y": 1.53, "Si": -2.26, "Sb": -1.93}, "mean_basin_volumes_Å3": {"Y": 17.6, "Si": 35.6, "Sb": 39.8}}, "structure": {"cell": {"a": 8.963, "c": 9.242}, "sites": [["Y", "16e", 0.0695, 0.1909, 0.2966], ["Si", "4a", 0, 0, 0], ["Sb", "8d", 0.3847, 0.25, 0.125]], "relaxed_in": "r²SCAN+rVV10", "starting_structure": "a guess, made by putting other elements into a known structure and scaling its cell"}, "ground_state": {"method": "r²SCAN+rVV10", "program": "our DFT code", "energy_above_hull_meV_per_atom": 44, "magnetic_order": "ferromagnetic"}, "notes_on_the_results": {"notes": ["The remaining notes are on the crystal's structure and ground state.", "DFT often gives a metal weak moments that the real one lacks, so this one's may not be real."]}, "run_times": {"this_property": ["Our DFT code, r²SCAN+rVV10 single point with Bader charges (14 atoms, 256 k-points, spin-polarised): 75 s on 16 vCPUs (AMD EPYC)."]}}